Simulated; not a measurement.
{"material": "P6₃/mmc AuSn(0001) on Immm RbO(011)", "family": "metals on semiconductors and insulators", "design": {"substrate": "RbO", "film": "AuSn", "fit": 1}, "method": "One abrupt interface between two stoichiometric slabs in vacuum, at 0 K, with the film strained to the substrate. Indices are on the axes of each space group's standard setting. Each crystal was relaxed beforehand in r²SCAN+rVV10 in VASP. The learned potential PET-MAD ranked its faces and endings, and with D3 chose the arrangement, and but for magnetic metals and some other magnets set the film's thinning and inner displacements and each slab's far face, which DFT holds as they are. r²SCAN+rVV10 in our DFT code (PAW, 480 eV, dipole correction) relaxed up to 6 Å on each side of the interface, and the same atoms of each slab alone, for up to three pairs of endings. The values are those of the pair with the highest work of separation less the cost of its two cuts, which is the potential's less what the bare slabs gain in DFT. Band edges are those of the unstrained bulk crystals in HSE06, plus any spin–orbit shift from r²SCAN in VASP, lined up by the atoms' potentials in each slab's middle, and followed to the interface along any field there.", "check_against_measurements": {"summary": "The barriers were compared with published measurements on 249 pairs, whatever face was measured and with a pair's two barriers related by its measured gap, and were 0.45 eV off for electrons and 0.53 for holes (root mean square), with the largest misses on wide gaps. Their differences between two substrates under one metal beat predicting none, though for electrons only narrowly without the gaps of over 5 eV, but those between two metals on one substrate didn't: they were 0.44 eV off against 0.38, though 70% of those measured at 0.2 eV or more had the right sign. The works were compared with those of 62 pairs, mostly from liquid drops on ceramics or glass and then raised by 28% (the median by which the solid metals' calculated surface energies exceed their liquids' measured surface tensions), and were 0.76 J/m² too high on average, most of all on nitrides, SiC and diamond, and their differences were worse than predicting none (1.04 against 0.54 J/m²). The dipole is unchecked. Where two metals' barriers were calculated to differ by 0.65 eV or more, the measured difference was typically a third of that, so a ranking of metals is the calculation's, and may not hold in real contacts. The 25 electron barriers that were calculated at 0.6 eV or less, with 1.5 eV or more for holes, were 0.5 eV too low on average. About a fifth of the library was added after this comparison: most of its magnets, ordered alloys and semimetals, every crystal of over 24 atoms, and those with Pr, Nd or a noble gas. Eleven electron barriers with those metals, seven of them Cr's, were then 0.77 eV off, or 0.43 without Cr on BN, which was 2.2 eV too low. Three more were stopped unfinished.", "properties": {"electron barrier": {"bar": "missed, with an error in a change of substrate of 0.63 eV, against a bar of 0.40 and 1.31 for predicting no change", "least_change_taken_as_resolved": "0.65 eV"}, "hole barrier": {"bar": "missed, with an error in a change of substrate of 0.80 eV, against a bar of 0.40 and 1.71 for predicting no change", "least_change_taken_as_resolved": "0.8 eV"}}, "failed": {"a barrier's change between two metals on one substrate": "an error of 0.44 eV, against a bar of 0.40 and 0.38 for predicting no change", "work of separation": "an error in a change of 1.04 J/m², against a bar of 0.45 and 0.54 for predicting no change"}}, "known_limit": "Against measurements of liquid metals on crystals with a gap, this method's works of separation did worse than predicting no change. They are those of ideal, clean faces, and can be many times the measured ones, above all on diamond, SiC and nitrides. Our DFT code often warns that a k-mesh, which is shifted off Γ, lacks the crystal's symmetry. For 107 bulk crystals with that warning, the HSE06 gaps were within 0.1 eV of VASP's. Its effect on the slabs is untested.", "warnings": ["Nothing tests how far the two crystals would react in time, or whether this interface could be grown. Other faces, endings or oxygen contents can give very different values."], "caution": "Some of these results are doubtful; see the notes after them.", "substrate": {"formula": "RbO", "space_group": "Immm", "lattice_lengths_A": [4.14, 5.951, 7.025], "face": "(011)", "cells_in_the_ending": 1, "outer_planes_before_relaxing": "Rb, O at 0.5 Å, O at 1.7 Å, Rb at 2.2 Å", "on_the_relaxed_bare_face": "each element's outermost atom lies at a depth of 0.0 Å for Rb and 0.6 Å for O", "hse06_gap_eV": 3.5, "r2scan_rvv10_gap_without_spin_orbit_coupling_eV": 2.21, "spin_orbit_coupling_included": true, "bare_ionisation_energy_eV": 2.63, "bare_electron_affinity_eV": -0.87}, "film": {"formula": "AuSn", "space_group": "P6_3/mmc", "lattice_lengths_A": [4.334, 4.334, 5.586], "face": "(0001)", "cells_in_the_ending": 1, "outer_planes_before_relaxing": "Au, Sn at 1.4 Å, Au at 2.8 Å", "on_the_relaxed_bare_face": "each element's outermost atom lies at a depth of 0.0 Å for Au and 1.2 Å for Sn", "note": "The lattice lengths are the unstrained crystal's, and the bare levels the strained film's.", "bare_work_function_eV": 4.31}, "fit": "7 cells of AuSn(0001) on 6 of RbO(011), with [1-100] along [3-11], in 114.3 Å² and 166 atoms; the film is strained by +3.7% and −3.2% in the plane and +0.2% along its normal", "values": {"electron_barrier_eV": 2.62, "hole_barrier_eV": 0.88, "work_of_separation_J_per_m2": 0.51, "shortest_distance_across_A": 2.17, "interface_dipole_eV": 2.56}, "standard_errors": {}, "definitions": {"electron_barrier_eV": "The substrate's conduction edge less the Fermi level.", "hole_barrier_eV": "The Fermi level less the substrate's valence edge.", "work_of_separation_J_per_m2": "The energy to part the interface into two relaxed slabs, with the film still strained.", "shortest_distance_across_A": "The shortest distance between an atom of the substrate and one of the film.", "interface_dipole_eV": "How far joining raises the film's levels against the substrate's, from where a common vacuum level puts them."}, "search": ["the learned potential PET-MAD, with D3's dispersion, relaxed 32 placings of 2 pairs of endings, and has a work of separation of 0.62 J/m² for this one", "RbO ends, before relaxing and in one cell of its face, in Rb, O at 0.5 Å, O at 1.7 Å, Rb at 2.2 Å", "AuSn ends, before relaxing and in one cell of its face, in Au, Sn at 1.4 Å, Au at 2.8 Å"], "other_endings": ["in the same DFT with AuSn ending in Sn, Au at 1.4 Å, Sn at 2.8 Å, which ranks 0.10 J/m² behind: electron barrier 2.66 eV, hole barrier 0.83 eV, dipole +2.52 eV and work of separation 0.41 J/m², with a bare work function of 4.32 eV for AuSn and Sn–Rb nearest across (its joined cell's furthest atom, of Sn, moved 0.23 Å)"], "bonding": "shortest distance across 2.17 Å (Au–O, the film's atom first); contacts within 1.17 times their covalent radii and 0.7 Å of both atoms' shortest: Au–O 0.9 per nm² at 2.17 Å, Sn–Rb 9.6 per nm² at 3.66–4.14 Å, Au–Rb 3.5 per nm² at 3.90–4.07 Å", "structure": {"cell_A": [[-6.21, 4.603, 0.0], [-6.21, -13.81, 0.0], [0.0, 0.0, 44.8]], "symbols": "Rb O O Rb Rb O O Rb Rb O O Rb Rb O O Rb Rb O O Rb Rb O O Rb Rb O O Rb Rb O O Rb Rb O O Rb Rb O O Rb Rb O O Rb Rb O O Rb Rb O O Rb Rb O O Rb Rb O O Rb Rb O O Rb Rb O O Rb Rb O O Rb Rb O O Rb Rb O O Rb Rb O O Rb Rb O O Rb Rb O O Rb Rb O O Rb Sn Au Sn Au Sn Au Sn Au Sn Au Sn Au Sn Au Sn Au Sn Au Sn Au Sn Au Sn Au Sn Au Sn Au Sn Au Sn Au Sn Au Sn Au Sn Au Sn Au Sn Au Sn Au Sn Au Sn Au Sn Au Sn Au Sn Au Sn Au Sn Au Sn Au Sn Au Sn Au Sn Au Sn Au Sn Au", "substrate_atoms": 96, "positions_from_the_learned_potential_A": [[-8.29, -7.58, 6.99], [-8.3, -4.75, 7.54], [-6.23, -8.37, 8.69], [-6.22, -5.56, 9.23], [-6.21, -8.3, 11.55], [-6.21, -5.5, 12.09], [-8.28, -9.13, 13.25], [-8.28, -6.33, 13.78], [-8.28, -9.06, 16.1], [-8.28, -6.26, 16.63], [-8.28, -5.28, 17.79], [-6.2, -7.07, 18.34], [-8.28, -5.22, 20.74], [-6.18, -7.06, 21.15], [-6.2, -6.01, 22.22], [-7.84, -8.06, 23.2], [-4.15, -7.58, 6.99], [-4.16, -4.75, 7.54], [-8.3, -3.76, 8.69], [-8.29, -0.96, 9.23], [-8.28, -3.7, 11.55], [-8.28, -0.9, 12.09], [-4.14, -9.13, 13.25], [-4.14, -6.33, 13.78], [-4.14, -9.06, 16.1], [-4.14, -6.26, 16.63], [-4.14, -5.28, 17.79], [-8.27, -2.47, 18.35], [-4.12, -5.18, 20.62], [-8.24, -2.39, 21.14], [-8.21, -1.33, 22.19], [-4.05, -7.48, 23.02], [-6.22, -2.98, 6.99], [-6.23, -0.15, 7.54], [-4.16, -3.76, 8.69], [-4.15, -0.96, 9.23], [-4.14, -3.7, 11.55], [-4.14, -0.9, 12.09], [-6.21, -4.52, 13.25], [-6.21, -1.73, 13.78], [-6.21, -4.45, 16.1], [-6.21, -1.66, 16.63], [-6.21, -0.68, 17.79], [-4.14, -2.46, 18.34], [-6.15, -0.58, 20.65], [-4.14, -2.45, 21.17], [-4.13, -1.44, 22.26], [-6.24, -3.19, 23.0], [-2.08, -2.98, 6.99], [-2.09, -0.15, 7.54], [-6.23, 0.84, 8.69], [-6.22, 3.65, 9.23], [-6.21, 0.91, 11.55], [-6.21, 3.7, 12.09], [-2.07, -4.52, 13.25], [-2.07, -1.73, 13.78], [-2.07, -4.45, 16.1], [-2.07, -1.66, 16.63], [-2.07, -0.68, 17.79], [-6.2, 2.15, 18.36], [-2.06, -0.63, 20.68], [-6.18, 2.18, 21.18], [-6.21, 3.18, 22.29], [-2.1, -3.2, 23.0], [-4.15, 1.63, 6.99], [-10.37, -9.36, 7.54], [-2.09, 0.84, 8.69], [-8.29, -10.16, 9.23], [-2.07, 0.91, 11.55], [-8.28, -10.11, 12.09], [-4.14, 0.08, 13.25], [-4.14, 2.88, 13.78], [-4.14, 0.15, 16.1], [-4.14, 2.95, 16.63], [-10.35, -9.88, 17.79], [-8.3, -11.68, 18.35], [-10.31, -9.78, 20.79], [-8.27, -11.68, 21.18], [-8.24, -10.7, 22.29], [-4.17, 1.37, 23.04], [-6.22, -12.18, 6.99], [-6.23, -9.36, 7.54], [-10.37, -8.37, 8.69], [-10.36, -5.56, 9.23], [-10.35, -8.3, 11.55], [-10.35, -5.5, 12.09], [-6.21, -13.73, 13.25], [-6.21, -10.93, 13.78], [-6.21, -13.66, 16.1], [-6.21, -10.86, 16.63], [-6.21, -9.88, 17.79], [-10.34, -7.07, 18.36], [-6.23, -9.85, 20.67], [-10.28, -7.06, 21.52], [-10.43, -5.84, 22.36], [-6.3, -12.53, 23.14], [-4.57, 0.95, 37.81], [-6.95, 0.15, 36.62], [-4.9, -1.3, 35.18], [-6.95, 0.18, 33.75], [-4.56, 0.98, 32.35], [-6.95, 0.17, 30.95], [-4.87, -1.31, 29.53], [-7.0, 0.05, 28.15], [-6.52, 2.54, 26.03], [-2.72, -2.92, 26.89], [-8.12, -9.57, 37.81], [-10.5, -10.38, 36.62], [-8.45, -11.82, 35.18], [-10.5, -10.34, 33.75], [-8.11, -9.54, 32.35], [-10.5, -10.35, 30.95], [-8.4, -11.8, 29.6], [-10.43, -10.41, 28.14], [-10.05, -7.75, 26.41], [-6.26, -13.4, 26.98], [-6.34, -13.51, 37.81], [-2.51, -0.51, 36.62], [-6.67, 2.65, 35.18], [-2.51, -0.48, 33.75], [-6.34, -13.48, 32.35], [-2.51, -0.48, 30.95], [-6.64, 2.6, 29.53], [-2.44, -0.46, 28.17], [-8.42, -11.94, 26.21], [-4.61, 0.89, 26.96], [-5.45, -6.28, 37.81], [-7.84, -7.09, 36.62], [-5.79, -8.53, 35.18], [-7.83, -7.06, 33.75], [-5.45, -6.25, 32.35], [-7.83, -7.06, 30.95], [-5.81, -8.49, 29.63], [-8.01, -6.88, 28.17], [-8.0, -4.97, 26.14], [-9.98, -5.85, 24.49], [-9.89, -5.62, 37.81], [-6.06, -11.03, 36.62], [-10.22, -7.87, 35.18], [-6.06, -11.0, 33.75], [-9.89, -5.59, 32.35], [-6.06, -11.01, 30.95], [-10.22, -7.89, 29.69], [-5.75, -10.89, 28.15], [-5.36, -8.96, 26.19], [-7.95, -9.43, 27.01], [-2.79, -2.99, 37.81], [-5.18, -3.8, 36.62], [-3.12, -5.24, 35.18], [-5.17, -3.77, 33.75], [-2.79, -2.96, 32.35], [-5.17, -3.77, 30.95], [-3.14, -5.29, 29.58], [-5.12, -3.82, 28.12], [-4.91, -1.6, 26.03], [-7.32, -2.47, 26.9], [-7.23, -2.33, 37.81], [-9.61, -3.14, 36.62], [-7.56, -4.59, 35.18], [-9.61, -3.11, 33.75], [-7.22, -2.3, 32.35], [-9.61, -3.11, 30.95], [-7.56, -4.52, 29.59], [-9.74, -3.34, 28.06], [-3.13, -5.46, 26.1], [-5.62, -6.26, 26.78]], "relaxed_positions_A": [[-8.29, -7.58, 6.99], [-8.3, -4.75, 7.54], [-6.23, -8.37, 8.69], [-6.22, -5.56, 9.23], [-6.21, -8.3, 11.55], [-6.21, -5.5, 12.09], [-8.28, -9.13, 13.25], [-8.28, -6.33, 13.78], [-8.28, -9.06, 16.1], [-8.28, -6.26, 16.63], [-8.28, -5.28, 17.79], [-6.21, -7.08, 18.33], [-8.31, -5.22, 20.7], [-6.21, -7.06, 21.16], [-6.24, -5.99, 22.2], [-7.9, -8.06, 23.15], [-4.15, -7.58, 6.99], [-4.16, -4.75, 7.54], [-8.3, -3.76, 8.69], [-8.29, -0.96, 9.23], [-8.28, -3.7, 11.55], [-8.28, -0.9, 12.09], [-4.14, -9.13, 13.25], [-4.14, -6.33, 13.78], [-4.14, -9.06, 16.1], [-4.14, -6.26, 16.63], [-4.14, -5.28, 17.79], [-8.28, -2.48, 18.33], [-4.16, -5.16, 20.58], [-8.28, -2.4, 21.15], [-8.26, -1.31, 22.16], [-4.1, -7.49, 22.98], [-6.22, -2.98, 6.99], [-6.23, -0.15, 7.54], [-4.16, -3.76, 8.69], [-4.15, -0.96, 9.23], [-4.14, -3.7, 11.55], [-4.14, -0.9, 12.09], [-6.21, -4.52, 13.25], [-6.21, -1.73, 13.78], [-6.21, -4.45, 16.1], [-6.21, -1.66, 16.63], [-6.21, -0.68, 17.79], [-4.14, -2.47, 18.33], [-6.18, -0.58, 20.62], [-4.17, -2.45, 21.21], [-4.16, -1.42, 22.27], [-6.29, -3.23, 22.96], [-2.08, -2.98, 6.99], [-2.09, -0.15, 7.54], [-6.23, 0.84, 8.69], [-6.22, 3.65, 9.23], [-6.21, 0.91, 11.55], [-6.21, 3.7, 12.09], [-2.07, -4.52, 13.25], [-2.07, -1.73, 13.78], [-2.07, -4.45, 16.1], [-2.07, -1.66, 16.63], [-2.07, -0.68, 17.79], [-6.2, 2.14, 18.35], [-2.07, -0.62, 20.66], [-6.19, 2.19, 21.21], [-6.21, 3.19, 22.3], [-2.12, -3.24, 22.96], [-4.15, 1.63, 6.99], [-10.37, -9.36, 7.54], [-2.09, 0.84, 8.69], [-8.29, -10.16, 9.23], [-2.07, 0.91, 11.55], [-8.28, -10.11, 12.09], [-4.14, 0.08, 13.25], [-4.14, 2.88, 13.78], [-4.14, 0.15, 16.1], [-4.14, 2.95, 16.63], [-10.35, -9.88, 17.79], [-8.3, -11.69, 18.34], [-10.31, -9.78, 20.75], [-8.25, -11.69, 21.19], [-8.23, -10.67, 22.27], [-4.16, 1.35, 22.98], [-6.22, -12.18, 6.99], [-6.23, -9.36, 7.54], [-10.37, -8.37, 8.69], [-10.36, -5.56, 9.23], [-10.35, -8.3, 11.55], [-10.35, -5.5, 12.09], [-6.21, -13.73, 13.25], [-6.21, -10.93, 13.78], [-6.21, -13.66, 16.1], [-6.21, -10.86, 16.63], [-6.21, -9.88, 17.79], [-10.34, -7.08, 18.34], [-6.2, -9.85, 20.65], [-10.27, -7.07, 21.58], [-10.41, -5.85, 22.4], [-6.3, -12.53, 23.12], [-4.53, 0.94, 37.79], [-6.92, 0.13, 36.61], [-4.87, -1.31, 35.16], [-6.91, 0.16, 33.73], [-4.53, 0.97, 32.33], [-6.91, 0.16, 30.93], [-4.86, -1.27, 29.52], [-7.03, 0.05, 28.12], [-6.48, 2.56, 25.92], [-2.66, -2.87, 26.83], [-8.08, -9.58, 37.79], [-10.47, -10.39, 36.61], [-8.41, -11.83, 35.16], [-10.46, -10.36, 33.73], [-8.08, -9.55, 32.33], [-10.46, -10.36, 30.93], [-8.41, -11.79, 29.61], [-10.45, -10.43, 28.1], [-10.07, -7.74, 26.46], [-6.28, -13.41, 26.92], [-6.31, -13.53, 37.79], [-2.48, -0.53, 36.61], [-6.64, 2.63, 35.16], [-2.48, -0.49, 33.73], [-6.3, -13.5, 32.33], [-2.48, -0.5, 30.93], [-6.66, 2.62, 29.52], [-2.46, -0.42, 28.13], [-8.47, -11.95, 26.19], [-4.66, 0.85, 26.9], [-5.42, -6.3, 37.79], [-7.8, -7.1, 36.61], [-5.75, -8.55, 35.16], [-7.8, -7.07, 33.73], [-5.42, -6.27, 32.33], [-7.8, -7.07, 30.93], [-5.77, -8.5, 29.59], [-7.93, -6.92, 28.15], [-7.97, -4.96, 26.18], [-9.96, -5.83, 24.52], [-9.86, -5.64, 37.79], [-6.03, -11.05, 36.61], [-10.19, -7.89, 35.16], [-6.03, -11.02, 33.73], [-9.85, -5.61, 32.33], [-6.03, -11.02, 30.93], [-10.2, -7.88, 29.66], [-5.82, -10.92, 28.11], [-5.38, -8.93, 26.23], [-7.98, -9.45, 26.95], [-2.76, -3.01, 37.79], [-5.14, -3.81, 36.61], [-3.09, -5.26, 35.16], [-5.14, -3.78, 33.73], [-2.76, -2.98, 32.33], [-5.14, -3.79, 30.93], [-3.13, -5.27, 29.58], [-5.06, -3.75, 28.08], [-4.87, -1.62, 25.93], [-7.26, -2.45, 26.84], [-7.2, -2.35, 37.79], [-9.58, -3.16, 36.61], [-7.53, -4.6, 35.16], [-9.57, -3.13, 33.73], [-7.19, -2.32, 32.33], [-9.57, -3.13, 30.93], [-7.53, -4.52, 29.56], [-9.68, -3.3, 28.03], [-3.11, -5.43, 26.11], [-5.57, -6.24, 26.81]], "largest_force_eV_per_A": 0.019}, "notes_on_the_results": {"warnings": ["The joined cell has rearranged, moving an atom of Au in AuSn by 3.0 Å, and another search could end elsewhere.", "Alone, the slab of AuSn has rearranged, moving an atom of Au by 3.2 Å, much as in the joined cell. Its bare levels are that slab's, and the work is measured against it."]}, "run_times": ["structure search with the learned potential PET-MAD and D3 (166 atoms): 467 s on 16 vCPUs (AMD EPYC).", "r²SCAN+rVV10 potentials and edges of a bulk crystal in our DFT code (4 atoms): 5 s on 16 vCPUs (AMD EPYC).", "HSE06 band edges of a bulk crystal in our DFT code (4 atoms): 6 s on 16 vCPUs (AMD EPYC).", "r²SCAN+rVV10 relaxation of a slab in our DFT code, 5 runs (70 to 166 atoms): 74 to 956 s each on 16 vCPUs (AMD EPYC, Intel Xeon).", "r²SCAN+rVV10 single point of a slab in our DFT code, 5 runs (70 to 166 atoms): 53 to 736 s each on 16 vCPUs (AMD EPYC, Intel Xeon)."]}